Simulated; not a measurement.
{"formula": "ZrNiGe", "space_group": "F-43m", "property": "Seebeck coefficient against doping and temperature", "of": {"carriers": "holes"}, "method": {"name": "Boltzmann equation at a constant relaxation time, on HSE06's bands with spin–orbit coupling, as our own script fitted them to its levels and r²SCAN's", "program": "The DFT code and BoltzTraP2 26.3.1", "known_error": "In our tests on 16 doped crystals with gaps under 1 eV in r²SCAN, it missed 66 measured coefficients by 20 μV/K in the median, and nine in ten by under 70."}, "notes": ["BoltzTraP2 interpolated the bands from 165 k-points that symmetry leaves distinct, and misses further points near the edges by about 2 meV.", "In an intermetallic compound of a transition metal, HSE06 can make the gap far too wide.", "Each mass is that of one parabolic band with as many holes and the same conductivity or Seebeck coefficient. Those are of the holes alone, and count the undoped crystal's own among them.", "While one sign of carrier conducts, the coefficient depends on how the relaxation time changes with energy, and not on its length. The second set of values has scattering in proportion to the density of states, which in doped crystals missed measurements by more, nearly always falling short, and sometimes had the wrong sign.", "Doping only moves the Fermi level in the static crystal's bands, which is crude at 10²¹ per cm³. Phonon drag and polarons are left out, and whether the crystal can be so doped or so heated isn't calculated.", "The remaining notes are on the crystal's structure and ground state.", "In an intermetallic compound, boride, carbide or silicide of a transition metal, the gap in r²SCAN can be too wide as well as too narrow."], "caution": "Some of these results are doubtful; see the notes after them.", "structure": {"cell": {"a": 5.856}, "sites": [["Zr", "4a", 0, 0, 0], ["Ni", "4c", 0.25, 0.25, 0.25], ["Ge", "4b", 0.5, 0.5, 0.5]], "relaxed_in": "r²SCAN", "starting_structure": "a guess, made by putting other elements into another crystal's structure, and relaxing or resizing it with learned potentials"}, "values": {"net_doping_per_cm3": [1e+18, 1e+19, 1e+20, 1e+21], "seebeck_coefficient_microvolt_per_K": {"300 K": [597, 399, 207, 60], "600 K": [669, 482, 286, 110], "900 K": [43, 479, 334, 152]}, "seebeck_coefficient_with_scattering_by_density_of_states_microvolt_per_K": {"300 K": [549, 353, 170, 38], "600 K": [620, 438, 244, 74], "900 K": [-118, 404, 286, 103]}, "conductivity_over_relaxation_time_1e18_per_ohm_m_s": {"300 K": [0.035, 0.35, 3.5, 35], "600 K": [0.035, 0.35, 3.5, 34], "900 K": [0.14, 0.36, 3.3, 32]}, "undoped_seebeck_coefficient_microvolt_per_K": {"600 K": -177, "900 K": -131}, "undoped_seebeck_coefficient_with_scattering_by_density_of_states_microvolt_per_K": {"600 K": -355, "900 K": -260}, "undoped_conductivity_over_relaxation_time_1e18_per_ohm_m_s": {"600 K": 0.0055, "900 K": 0.14}, "undoped_carriers_of_each_sign_per_cm3": {"600 K": 6.1e+16, "900 K": 1.6e+18}, "fermi_level_below_the_valence_band_top_eV": {"300 K": [-0.11, -0.05, 0.02, 0.17], "600 K": [-0.28, -0.16, -0.03, 0.15], "900 K": [-0.41, -0.29, -0.1, 0.13]}, "conductivity_mass_in_electron_masses": {"300 K": [0.81, 0.81, 0.8, 0.81], "600 K": [0.81, 0.81, 0.81, 0.84], "900 K": [0.84, 0.84, 0.85, 0.89]}, "seebeck_mass_in_electron_masses": {"300 K": [2.2, 2.2, 2.2, 2.0], "600 K": [2.1, 2.1, 2.1, 2.0], "900 K": [2.1, 2.1, 2.1, 2.1]}, "highest_power_factor_over_relaxation_time_1e10_W_per_m_K2_s": {"300 K": 17, "600 K": 43, "900 K": 73}, "doping_at_that_power_factor_per_cm3": {"300 K": 2e+20, "600 K": 6e+20, "900 K": 1e+21}, "seebeck_coefficient_at_that_power_factor_microvolt_per_K": {"300 K": 140, "600 K": 146, "900 K": 152}, "gap_of_these_bands_eV": 0.82}, "ground_state": {"method": "r²SCAN", "program": "dft", "energy_above_hull_meV_per_atom": 0, "magnetic_order": "none"}, "notes_on_the_results": {"notes": ["The bands are r²SCAN's, corrected by a fit to HSE06's own levels at 58 k-points. Near the edges the fit misses a point that is left out of it by about 2 meV, on average.", "The bands have a gap of 0.82 eV, against a gap of 0.81 eV in r²SCAN with spin–orbit coupling.", "Within 0.3 eV of their top, the valence bands have maxima at Γ (one valley, shared by 2 bands) and at Γ (one valley, 0.02 eV lower).", "The undoped crystal's own electrons and holes change the coefficient by 10 μV/K or more up to 10¹⁸ per cm³ at 600 K and up to 10¹⁹ at 900 K, and the second set's often at heavier doping and lower temperature too. Those values hang on the gap, and on giving electrons and holes the same relaxation time.", "The undoped values hang on the gap, and the coefficient above all on the assumption that electrons and holes have the same relaxation time. At 600 K they hold only for a perfect crystal, since a real one's defects can outnumber so few carriers. At 300 K the gap is too wide for the sums to give them.", "The highest power factor is sought among the dopings of 10¹⁷ to 10²¹ per cm³ that give the coefficient the carriers' own sign, and leave the Fermi level within 0.5 eV of the gap. At 900 K it is still rising at one of those limits."]}, "run_times": {"this_property": ["r²SCAN+SOC single point with band energies, 5 runs (3 atoms, 7×7×7 k-mesh): from 8 s (bands at 10 k-points) to 14 s (bands at 83 k-points) on 4 vCPUs (Intel Xeon), summing to 54 s.", "Gaussian-process model of a hybrid's correction to the bands, 3 runs: 1 to 2 s each on 4 vCPUs (AMD EPYC), summing to 5 s.", "HSE06+SOC single point with band energies, 2 runs (3 atoms, 5×5×5 k-mesh, light settings): 39 s (bands at 20 k-points) and 67 s (bands at 28 k-points) on 16 vCPUs (Intel Xeon).", "BoltzTraP2, band interpolation and Boltzmann transport (3 atoms, 8 bands, 165 irreducible k-points): 19 s on 4 vCPUs (AMD EPYC).", "BoltzTraP2, band interpolation and search for valleys (3 atoms, 8 bands, 165 irreducible k-points): 27 s on 4 vCPUs (AMD EPYC).", "Together these used 35 vCPU-minutes."]}}